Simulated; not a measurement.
{"reaction": "WF6 + SiCl4 → WClF5 + SiCl3F", "what": "Exchange of ligands in the gas: F on W changes places with Cl on the Si of SiCl4.", "about": "One reaction of two uncharged molecules in the gas. The first is a precursor for atomic layer or chemical vapour deposition, a fragment of one or the product of its earlier exchanges, and the other a co-reactant, etchant, by-product or radical that it may meet. Such reactions run where doses overlap, and are only analogues of those on a surface. The reaction was listed by rule, so the same pair may react faster in another way, and its molecules may never have been made. Each is taken as a monomer, though some, such as BH3 and many of Al's, dimerise. Formulas show which atoms are joined, and no multiple bonds.", "method": {"program": "PySCF 2.15.1, in Gaussian basis sets with density fitting. Elements beyond Kr have scalar-relativistic core potentials, and lighter ones no relativity.", "search": "The learned potential OrbMol-v2 searched each molecule's shapes, conformers and spins. It sought the path from random guesses with the bonds half made, and by drawing the free molecules together, and followed each saddle down on both sides. Isomers of one complex are taken to interconvert freely.", "structures": "The lowest few forms of each molecule and the lowest path's saddles were relaxed in ωB97X-D3(BJ), in def2-TZVP with def2-SVP on C and H. So were that path's intermediates, and the reactants' complex and the deepest one where the potential binds them by over 34 kJ/mol, in one whole spin. That functional also gave the harmonic vibrations (by finite differences), the dipoles, the Mayer bond orders and the Hirshfeld charges, whose free atoms are spherical, spin-restricted Hartree–Fock ones.", "energies": "Single points on those structures in def2-TZVPD, with no counterpoise correction. ωB97M-V is the main method, and each molecule has the spin that is lowest in it. Open shells are unrestricted, and so is a singlet saddle, pair's complex or molecule with a partly filled d shell, where ωB97X-D3(BJ) finds that lower. Those states were tested for stability only in that functional, from which the others start. The d⁰ molecules of Cr, Ru and Os were tested too, unless a doubt says otherwise, but are taken as open shells only where all four functionals prefer that by 8 kJ/mol or more, since exact exchange favours it. Other singlet molecules are restricted and untested. r²SCAN has no exact exchange, and usually puts barriers too low. Spin–orbit coupling is left out, but for the levels of free O, OH and halogen atoms, which are from separate first-order PBE0 runs in our DFT code.", "CCSD(T)": "On restricted Hartree–Fock orbitals with a frozen core, in def2-TZVPP, plus MP2's change on going to def2-QZVPP. It isn't extrapolated to a complete basis. Transition metals' outer s and p shells, and the d shells of Ga to Br and In to I, are correlated in these valence bases with no counterpoise correction, which overbinds their saddles and complexes (by up to 26 kJ/mol, or 39%, in a few tests in MP2).", "thermal_terms": "Ideal gases at 1 bar, of rigid rotors with unscaled harmonic vibrations, each in one conformer. The entropy of modes under about 100 cm⁻¹ is damped by Grimme's formula. All the methods share these terms.", "rates": "Transition-state theory from the free reactants over each saddle, with Eckart's tunnelling. That is in series with their meeting, as hard spheres 5 Å across, and with the products' parting, by detailed balance with such a meeting (or for a single product, with its falling apart at kT/h). They're forward rates, in the limit of high pressure, with any complex in a steady state. An error of 10 kJ/mol changes one eightfold at 300 °C. The shared entropies' error can be tenfold too, and isn't in the spread."}, "known_errors": ["Against measurements on small molecules, ωB97M-V missed three of our five marks. Its reaction enthalpies are off by 7 kJ/mol on average (8%) in 27 cases with no transition metal, which passed, and by 20 (24%) in 14 with one, which missed. Its 16 rates of abstraction are off threefold on average, which passed. Its 12 other rates are off twentyfold, and their changes between like cases by 106%, which missed. The worst are its only two of transition metals: Ti(NMe2)4 with NH3 is ten million times too slow, for no known reason, and Fe(CO)4 with H2, which changes spin, 20,000 times too fast. Its 20 activation energies are off by 7 kJ/mol (42%), which missed. In that order CCSD(T), which lacks that Ti case, is off by 6%, 16%, elevenfold, eightfold and 21%. Four more cases have no calculated rate. Nearly all the rates are of silanes and germanes, and none is of Mo, W, Ru, Rh or Ir, nor of an exchange between centres, a silylation, an addition to an oxo or a transfer of O.", "In 47 random cases with a rate, most of them small, a separate search from other random starts gave one over ten times higher in 1 (2%), by 300,000 times, and over ten times lower in 2.", "DFT refines only the potential's lowest saddle for a stage, unless that fails. "], "molecules": {"WF6": {"spin": "singlet", "reacting_bonds": ["W–F 1.84 Å, order 1.09"], "charges_e": ["W +0.99"], "dipole_D": 0.0, "symmetry_number": 24}, "SiCl4": {"spin": "singlet", "reacting_bonds": ["Si–Cl 2.02 Å, order 1.25"], "charges_e": ["Si +0.34"], "dipole_D": 0.01, "symmetry_number": 12}, "WClF5": {"spin": "singlet", "reacting_bonds": ["W–Cl 2.26 Å, order 1.21"], "charges_e": ["W +0.91"], "dipole_D": 0.76, "symmetry_number": 4}, "SiCl3F": {"spin": "singlet", "reacting_bonds": ["Si–F 1.58 Å, order 1.18"], "charges_e": ["Si +0.42"], "dipole_D": 0.54, "symmetry_number": 3}}, "reaction_enthalpy_at_298_K_kJ_mol": {"ωB97M-V": -9.3, "PW6B95-D3(BJ)": -16.4, "PBE0-D3(BJ)": -11.8, "r²SCAN-D4": -15.5, "CCSD(T)": -17.9, "range": "8.6 kJ/mol, 61% of their mean size", "signs": "agree"}, "of_which_zero_point_kJ_mol": 0.4, "reaction_entropy_at_298_K_J_mol_K": 25.6, "ωB97M-V_reaction_free_energy_at_1_bar_kJ_mol": {"100 °C": -18.8, "200 °C": -21.4, "300 °C": -23.9, "400 °C": -26.4}, "paths": [{"whole_spin": "singlet", "tries": 192, "path": "The lowest found. A lower one may exist.", "stages": [{"saddle_between": "the reactants' complex and the products' complex, by descents in DFT", "imaginary_mode_cm-1": "76i", "enthalpy_over_the_free_reactants_at_298_K_kJ_mol": {"ωB97M-V": 134.3, "PW6B95-D3(BJ)": 127.2, "PBE0-D3(BJ)": 137.6, "r²SCAN-D4": 130.4, "range": "10.4 kJ/mol, 8% of their mean size", "signs": "agree"}, "of_which_zero_point_kJ_mol": 4.0, "entropy_at_298_K_J_mol_K": -162.3, "parting": ["W–F 2.17 Å, order 0.37", "Si–Cl 2.33 Å, order 0.65"], "forming": ["W–Cl 2.50 Å, order 0.65", "Si–F 1.77 Å, order 0.68"], "charge_on_the_first_reactants_atoms_e": 0.02, "structure_Å": "W 0.00 0.00 0.00; F 1.66 -0.02 1.40; F -0.34 1.56 0.88; F -0.42 -1.08 1.43; F -1.80 -0.29 -0.25; F -0.29 0.53 -1.75; F 0.92 -1.43 -0.67; Cl 4.83 1.56 0.30; Si 3.13 0.96 1.31; Cl 4.02 -0.43 2.52; Cl 2.03 1.28 -0.71; Cl 2.47 2.55 2.36"}]}], "rates": {"°C": [100, 200, 300, 400], "log10_rate_constant_cm3_per_molecule_and_s": {"ωB97M-V": [-33.8, -29.7, -27.1, -25.2], "PW6B95-D3(BJ)": [-32.8, -28.9, -26.4, -24.6], "PBE0-D3(BJ)": [-34.3, -30.1, -27.4, -25.4], "r²SCAN-D4": [-33.3, -29.3, -26.7, -24.9], "range": [1.5, 1.2, 1.0, 0.8]}, "ωB97M-V_log10_chance_per_collision": [-24.1, -20.1, -17.5, -15.6], "ωB97M-V_limited_at_300_°C_by": "a saddle", "ωB97M-V_tunnelling_factor_at_the_highest_saddle": [1.0, 1.0, 1.0, 1.0]}, "run_times": ["search over shapes, conformers and spins, with the learned potential OrbMol-v2, 4 runs (5 to 7 atoms): 10 to 24 s each on 4 vCPUs (AMD EPYC, Intel Xeon).", "ωB97X-D3(BJ) relaxations and vibrations, and single points in four functionals, in PySCF, 4 runs (5 to 7 atoms): 98 to 458 s each on 8 vCPUs (AMD EPYC).", "search for a reaction's path, with the learned potential OrbMol-v2, 2 runs (12 atoms): 270 to 684 s each on 16 vCPUs (AMD EPYC).", "ωB97X-D3(BJ) saddle search and vibrations, and single points in four functionals, in PySCF (12 atoms): 4,788 s on 16 vCPUs (AMD EPYC).", "CCSD(T) in a triple-zeta basis, and MP2 in that and a quadruple-zeta one, in PySCF, 2 runs (7 atoms): 630 to 880 s each on 16 vCPUs (AMD EPYC).", "CCSD(T) in a triple-zeta basis, and MP2 in that and a quadruple-zeta one, in PySCF, 2 runs (5 atoms): 164 to 212 s each on 8 vCPUs (AMD EPYC)."]}